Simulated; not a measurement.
{"formula": "BaPd4Si12", "space_group": "Im-3", "property": "plasma frequency and Fermi velocity", "method": {"name": "r²SCAN", "program": "The DFT code and BoltzTraP2 26.3.1", "known_error": "In our tests on 28 metals, its plasma frequencies missed the measured ones by 13% in the median and were mostly too high, most of all in the magnets Fe and FeSn, at 1.7 and 2.6 times the measured."}, "notes": ["BoltzTraP2 interpolated the bands from 5876 irreducible k-points. The sums over the Fermi surface are at 300 K, without spin–orbit coupling. The plasma frequency is Drude's, unscreened. All electrons are taken to have one mean free path λ, which isn't calculated. Correlations that make electrons heavier are left out."], "structure": {"cell": {"a": 8.44}, "sites": [["Ba", "2a", 0, 0, 0], ["Pd", "8c", 0.25, 0.25, 0.25], ["Si", "24g", 0, 0.1491, 0.3608]], "relaxed_in": "r²SCAN", "starting_structure": "a guess, made by putting other elements into a known structure and scaling its cell"}, "values": {"plasma_frequency_eV": 3.88, "rms_fermi_velocity_1e5_m_per_s": 4.49, "resistivity_times_mean_free_path_1e-16_ohm_m2": 15.7}, "ground_state": {"method": "r²SCAN", "program": "dft", "energy_above_hull_meV_per_atom": 187, "magnetic_order": "none"}, "notes_on_the_results": {"notes": ["On their own k-mesh, these sums have 0.51 states per eV and atom at the Fermi level."]}, "run_times": {"this_property": ["r²SCAN single point with band energies, 19 runs (17 atoms, 6×6×6 k-mesh): from 7 s (bands at 23 k-points) to 40 s (bands at 969 k-points) on 16 vCPUs (AMD EPYC), summing to 8.2 min.", "BoltzTraP2, band interpolation and Boltzmann transport, 6 runs (17 atoms, 7 bands): from 3 s (23 irreducible k-points) to 34 s (1,937 irreducible k-points) on 4 vCPUs (AMD EPYC), summing to 59 s.", "BoltzTraP2, band interpolation and Boltzmann transport (17 atoms, 7 bands, 5,876 irreducible k-points): 4.1 min on 32 vCPUs (AMD EPYC).", "Together these used 4.4 vCPU-hours."]}}